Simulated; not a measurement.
{"formula": "RaSrHfZrO6", "space_group": "P2_1/m", "property": "Bader charges", "method": {"name": "r²SCAN, with Bader's analysis of the density", "program": "our DFT code", "known_error": "In our tests on over 100 crystals, our DFT code's and VASP's mean charges of an element differed by 0.01 e in the median, and by about 0.3 e at most, in perchlorates, where our DFT code's match a calculation with all the electrons."}, "notes": ["A Bader charge is not an oxidation state: in a salt it's usually smaller, and in an alloy it also counts how the atoms share the space.", "Our own script averages the atoms' charges, and gives any maximum of the density on a bond between two like atoms of a non-metal or metalloid to those atoms.", "The values leave out spin–orbit coupling.", "The remaining notes are on the crystal's structure and ground state.", "Nearly all the compounds of Ra from which the hull is built are copies of like elements' compounds, so a missing competing phase is likelier than usual.", "The gap in r²SCAN is typically 20 to 30% too narrow, by our tests."], "values": {"mean_charges_e": {"Ra": 1.59, "Sr": 1.64, "Hf": 2.68, "Zr": 2.65, "O": -1.43}, "mean_basin_volumes_Å3": {"Ra": 24.6, "Sr": 17.0, "Hf": 9.8, "Zr": 9.9, "O": 14.0}}, "structure": {"cell": {"a": 5.915, "b": 5.906, "c": 8.333, "beta": 90.01}, "sites": [["Ra", "2e", 0.2463, 0.25, 0], ["Sr", "2e", 0.2452, 0.25, 0.4999], ["Hf", "2e", 0.7503, 0.25, 0.7435], ["Zr", "2e", 0.7504, 0.25, 0.2568], ["O", "2e", 0.7241, 0.25, 0.9986], ["O", "2e", 0.8027, 0.25, 0.5006], ["O", "4f", 0.0008, 0.5008, 0.2416], ["O", "4f", 0.4989, 0.501, 0.2816]], "relaxed_in": "r²SCAN", "starting_structure": "a guess, made by putting other elements into another crystal's structure, with its cell estimated from like compounds, by learned potentials and a fit to DFT's volumes"}, "ground_state": {"method": "r²SCAN", "program": "our DFT code", "energy_above_hull_meV_per_atom": 21, "magnetic_order": "none"}, "notes_on_the_results": {"notes": ["The remaining notes are on the crystal's structure and ground state.", "The crystal's relaxation began in space group P2_1 with 20 atoms in the primitive cell, and ended within 0.03 Å of the higher symmetry of space group P2_1/m."]}, "run_times": {"this_property": ["Our DFT code, r²SCAN single point with Bader charges (20 atoms, 150 k-points): 34 s on 16 vCPUs (Intel Xeon)."]}}